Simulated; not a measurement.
{"material": "P6₃/mmc Tb(10-10) on I4₁/a SrWO₄(001)", "family": "metals on semiconductors and insulators", "design": {"substrate": "SrWO4", "film": "Tb", "fit": 1}, "method": "One abrupt interface between two stoichiometric slabs in vacuum, at 0 K, with the film strained to the substrate. Indices are on the axes of each space group's standard setting. Each crystal was relaxed beforehand in r²SCAN+rVV10 in VASP. The learned potential PET-MAD ranked its faces and endings, and with D3 chose the arrangement, and but for magnetic metals and some other magnets set the film's thinning and inner displacements and each slab's far face, which DFT holds as they are. r²SCAN+rVV10 in our DFT code (PAW, 480 eV, dipole correction) relaxed up to 6 Å on each side of the interface, and the same atoms of each slab alone, for up to three pairs of endings. The values are those of the pair with the highest work of separation less the cost of its two cuts, which is the potential's less what the bare slabs gain in DFT. Band edges are those of the unstrained bulk crystals in HSE06, plus any spin–orbit shift from r²SCAN in VASP, lined up by the atoms' potentials in each slab's middle, and followed to the interface along any field there.", "check_against_measurements": {"summary": "The barriers were compared with published measurements on 249 pairs, whatever face was measured and with a pair's two barriers related by its measured gap, and were 0.45 eV off for electrons and 0.53 for holes (root mean square), with the largest misses on wide gaps. Their differences between two substrates under one metal beat predicting none, though for electrons only narrowly without the gaps of over 5 eV, but those between two metals on one substrate didn't: they were 0.44 eV off against 0.38, though 70% of those measured at 0.2 eV or more had the right sign. The works were compared with those of 62 pairs, mostly from liquid drops on ceramics or glass and then raised by 28% (the median by which the solid metals' calculated surface energies exceed their liquids' measured surface tensions), and were 0.76 J/m² too high on average, most of all on nitrides, SiC and diamond, and their differences were worse than predicting none (1.04 against 0.54 J/m²). The dipole is unchecked. Where two metals' barriers were calculated to differ by 0.65 eV or more, the measured difference was typically a third of that, so a ranking of metals is the calculation's, and may not hold in real contacts. The 25 electron barriers that were calculated at 0.6 eV or less, with 1.5 eV or more for holes, were 0.5 eV too low on average. About a fifth of the library was added after this comparison: most of its magnets, ordered alloys and semimetals, every crystal of over 24 atoms, and those with Pr, Nd or a noble gas. Eleven electron barriers with those metals, seven of them Cr's, were then 0.77 eV off, or 0.43 without Cr on BN, which was 2.2 eV too low. Three more were stopped unfinished.", "properties": {"electron barrier": {"bar": "missed, with an error in a change of substrate of 0.63 eV, against a bar of 0.40 and 1.31 for predicting no change", "least_change_taken_as_resolved": "0.65 eV"}, "hole barrier": {"bar": "missed, with an error in a change of substrate of 0.80 eV, against a bar of 0.40 and 1.71 for predicting no change", "least_change_taken_as_resolved": "0.8 eV"}}, "failed": {"a barrier's change between two metals on one substrate": "an error of 0.44 eV, against a bar of 0.40 and 0.38 for predicting no change", "work of separation": "an error in a change of 1.04 J/m², against a bar of 0.45 and 0.54 for predicting no change"}}, "known_limit": "Against measurements of liquid metals on crystals with a gap, this method's works of separation did worse than predicting no change. They are those of ideal, clean faces, and can be many times the measured ones, above all on diamond, SiC and nitrides. Where our DFT code holds a lanthanide's 4f shell in the core, it uses pslibrary's PAW files with an added f projector. That projector was set by agreement with VASP, so a repeat in VASP isn't wholly independent. Our DFT code often warns that a k-mesh, which is shifted off Γ, lacks the crystal's symmetry. For 107 bulk crystals with that warning, the HSE06 gaps were within 0.1 eV of VASP's. Its effect on the slabs is untested.", "warnings": ["The 4f electrons of Tb are held in the core, as for a trivalent atom, by pslibrary's PAW files with an added f projector that was set by agreement with VASP.", "Nothing tests how far the two crystals would react in time, or whether this interface could be grown. Other faces, endings or oxygen contents can give very different values."], "substrate": {"formula": "SrWO4", "space_group": "I4_1/a", "lattice_lengths_A": [5.406, 5.406, 11.843], "face": "(001)", "cells_in_the_ending": 1, "outer_planes_before_relaxing": "O₂, SrW at 1.0 Å, O₂ at 2.0 Å, O₂ at 3.0 Å", "on_the_relaxed_bare_face": "each element's outermost atom lies at a depth of 0.0 Å for O, 0.9 Å for Sr and 1.0 Å for W", "hse06_gap_eV": 5.95, "r2scan_rvv10_gap_without_spin_orbit_coupling_eV": 4.91, "spin_orbit_coupling_included": true, "bare_ionisation_energy_eV": 8.27, "bare_electron_affinity_eV": 2.32}, "film": {"formula": "Tb", "space_group": "P6_3/mmc", "lattice_lengths_A": [3.636, 3.636, 5.632], "face": "(10-10)", "cells_in_the_ending": 1, "outer_planes_before_relaxing": "Tb, Tb at 1.0 Å", "note": "The lattice lengths are the unstrained crystal's, and the bare levels the strained film's.", "bare_work_function_eV": 3.43}, "fit": "3 cells of Tb(10-10) on 2 of SrWO₄(001), with [0001] along [100], in 58.5 Å² and 108 atoms; the film is strained by −0.9% and −4.0% in the plane and +1.4% along its normal", "values": {"electron_barrier_eV": 0.68, "hole_barrier_eV": 5.27, "work_of_separation_J_per_m2": 1.08, "shortest_distance_across_A": 2.21, "interface_dipole_eV": 0.43}, "standard_errors": {}, "definitions": {"electron_barrier_eV": "The substrate's conduction edge less the Fermi level.", "hole_barrier_eV": "The Fermi level less the substrate's valence edge.", "work_of_separation_J_per_m2": "The energy to part the interface into two relaxed slabs, with the film still strained.", "shortest_distance_across_A": "The shortest distance between an atom of the substrate and one of the film.", "interface_dipole_eV": "How far joining raises the film's levels against the substrate's, from where a common vacuum level puts them."}, "search": ["the learned potential PET-MAD, with D3's dispersion, relaxed 32 placings, and has a work of separation of 1.21 J/m² for this one", "SrWO₄ ends, before relaxing and in one cell of its face, in O₂, SrW at 1.0 Å, O₂ at 2.0 Å, O₂ at 3.0 Å", "Tb ends, before relaxing and in one cell of its face, in Tb, Tb at 1.0 Å", "the potential has no spin, and was given Y in place of Tb"], "other_endings": [], "bonding": "shortest distance across 2.21 Å (Tb–O, the film's atom first); contacts within 1.17 times their covalent radii and 0.7 Å of both atoms' shortest: Tb–O 10.3 per nm² at 2.21–2.63 Å, Tb–Sr 1.7 per nm² at 4.04 Å", "structure": {"cell_A": [[5.406, 0.0, 0.0], [0.0, 10.812, 0.0], [0.0, 0.0, 46.08]], "symbols": "O O Sr W O O O O Sr W O O O O Sr W O O O O Sr W O O O O Sr W O O O O Sr W O O O O Sr W O O O O Sr W O O O O Sr W O O O O Sr W O O O O Sr W O O O O Sr W O O O O Sr W O O O O Sr W O O Tb Tb Tb Tb Tb Tb Tb Tb Tb Tb Tb Tb Tb Tb Tb Tb Tb Tb Tb Tb Tb Tb Tb Tb", "substrate_atoms": 84, "positions_from_the_learned_potential_A": [[0.85, 4.23, 6.98], [4.55, 1.18, 6.98], [2.7, 2.7, 7.93], [5.4, 0.0, 7.98], [4.11, 4.53, 8.9], [1.29, 0.87, 8.9], [1.27, 3.52, 9.89], [4.13, 1.89, 9.89], [2.7, 5.41, 10.86], [5.4, 2.7, 10.85], [4.63, 3.96, 11.85], [0.78, 1.45, 11.85], [3.48, 1.43, 12.85], [1.93, 3.98, 12.85], [0.0, 0.0, 13.84], [2.7, 2.7, 13.84], [1.43, 1.93, 14.83], [3.98, 3.48, 14.83], [3.98, 0.78, 15.81], [1.43, 4.63, 15.81], [0.0, 2.7, 16.8], [2.7, 0.0, 16.8], [1.93, 1.27, 17.79], [3.48, 4.13, 17.79], [0.78, 4.13, 18.77], [4.63, 1.27, 18.77], [2.7, 2.7, 19.76], [0.0, 0.0, 19.76], [4.13, 4.63, 20.75], [1.27, 0.78, 20.75], [1.15, 3.51, 21.83], [4.15, 1.95, 21.82], [2.72, 5.38, 22.67], [5.39, 2.67, 22.86], [4.45, 3.83, 23.98], [0.91, 1.37, 23.65], [3.76, 1.38, 24.64], [1.78, 3.98, 24.58], [0.2, 0.08, 25.73], [2.96, 2.84, 25.36], [1.78, 1.88, 26.42], [3.69, 3.81, 26.81], [0.85, 9.64, 6.98], [4.55, 6.59, 6.98], [2.7, 8.11, 7.93], [5.4, 5.41, 7.98], [4.11, 9.94, 8.9], [1.29, 6.28, 8.9], [1.27, 8.92, 9.89], [4.13, 7.3, 9.89], [2.7, 0.0, 10.86], [5.4, 8.11, 10.85], [4.63, 9.36, 11.85], [0.78, 6.86, 11.85], [3.48, 6.84, 12.85], [1.93, 9.38, 12.85], [0.0, 5.41, 13.84], [2.7, 8.11, 13.84], [1.43, 7.33, 14.83], [3.98, 8.89, 14.83], [3.98, 6.18, 15.81], [1.43, 10.04, 15.81], [0.0, 8.11, 16.8], [2.7, 5.41, 16.8], [1.93, 6.68, 17.79], [3.48, 9.54, 17.79], [0.78, 9.54, 18.77], [4.63, 6.68, 18.77], [2.7, 8.11, 19.76], [0.0, 5.41, 19.76], [4.13, 10.04, 20.75], [1.27, 6.18, 20.75], [1.2, 8.91, 21.83], [4.17, 7.3, 21.78], [2.74, 10.78, 22.68], [5.4, 8.05, 22.8], [4.41, 9.13, 23.9], [0.85, 6.78, 23.71], [3.61, 6.62, 24.78], [1.79, 9.31, 24.67], [0.14, 5.41, 25.69], [2.97, 8.19, 25.44], [2.05, 7.36, 26.89], [4.09, 9.15, 26.54], [0.15, 1.94, 39.1], [2.86, 0.14, 37.94], [0.16, 3.75, 35.97], [2.86, 1.94, 34.86], [0.15, 1.96, 32.71], [2.85, 0.15, 31.62], [0.16, 3.82, 29.6], [2.79, 2.0, 28.39], [0.15, 5.55, 39.1], [2.86, 3.74, 37.94], [0.16, 7.35, 35.97], [2.86, 5.55, 34.86], [0.15, 5.55, 32.75], [2.86, 3.78, 31.54], [0.13, 7.26, 29.59], [2.86, 5.56, 28.21], [0.15, 9.15, 39.1], [2.86, 7.34, 37.94], [0.16, 0.14, 35.97], [2.86, 9.15, 34.86], [0.15, 9.14, 32.7], [2.84, 7.32, 31.53], [0.14, 0.16, 29.75], [2.89, 9.09, 28.44]], "relaxed_positions_A": [[0.85, 4.23, 6.98], [4.55, 1.18, 6.98], [2.7, 2.7, 7.93], [5.4, 0.0, 7.98], [4.11, 4.53, 8.9], [1.29, 0.87, 8.9], [1.27, 3.52, 9.89], [4.13, 1.89, 9.89], [2.7, 5.41, 10.86], [5.4, 2.7, 10.85], [4.63, 3.96, 11.85], [0.78, 1.45, 11.85], [3.48, 1.43, 12.85], [1.93, 3.98, 12.85], [0.0, 0.0, 13.84], [2.7, 2.7, 13.84], [1.43, 1.93, 14.83], [3.98, 3.48, 14.83], [3.98, 0.78, 15.81], [1.43, 4.63, 15.81], [0.0, 2.7, 16.8], [2.7, 0.0, 16.8], [1.93, 1.27, 17.79], [3.48, 4.13, 17.79], [0.78, 4.13, 18.77], [4.63, 1.27, 18.77], [2.7, 2.7, 19.76], [0.0, 0.0, 19.76], [4.13, 4.63, 20.75], [1.27, 0.78, 20.75], [1.15, 3.51, 21.79], [4.17, 1.94, 21.77], [2.73, 5.38, 22.7], [5.4, 2.67, 22.84], [4.47, 3.87, 23.89], [0.92, 1.37, 23.62], [3.83, 1.45, 24.57], [1.75, 3.97, 24.55], [0.15, 0.06, 25.71], [2.96, 2.84, 25.34], [1.75, 1.83, 26.33], [3.65, 3.87, 26.79], [0.85, 9.64, 6.98], [4.55, 6.59, 6.98], [2.7, 8.11, 7.93], [5.4, 5.41, 7.98], [4.11, 9.94, 8.9], [1.29, 6.28, 8.9], [1.27, 8.92, 9.89], [4.13, 7.3, 9.89], [2.7, 0.0, 10.86], [5.4, 8.11, 10.85], [4.63, 9.36, 11.85], [0.78, 6.86, 11.85], [3.48, 6.84, 12.85], [1.93, 9.38, 12.85], [0.0, 5.41, 13.84], [2.7, 8.11, 13.84], [1.43, 7.33, 14.83], [3.98, 8.89, 14.83], [3.98, 6.18, 15.81], [1.43, 10.04, 15.81], [0.0, 8.11, 16.8], [2.7, 5.41, 16.8], [1.93, 6.68, 17.79], [3.48, 9.54, 17.79], [0.78, 9.54, 18.77], [4.63, 6.68, 18.77], [2.7, 8.11, 19.76], [0.0, 5.41, 19.76], [4.13, 10.04, 20.75], [1.27, 6.18, 20.75], [1.21, 8.91, 21.76], [4.22, 7.29, 21.74], [2.75, 10.8, 22.71], [5.42, 8.07, 22.79], [4.43, 9.21, 23.78], [0.9, 6.81, 23.71], [3.68, 6.68, 24.66], [1.72, 9.3, 24.58], [0.13, 5.42, 25.66], [2.86, 8.14, 25.38], [2.01, 7.24, 26.8], [3.99, 9.13, 26.43], [0.13, 1.95, 39.04], [2.84, 0.14, 37.89], [0.13, 3.75, 35.92], [2.84, 1.95, 34.81], [0.13, 1.98, 32.67], [2.84, 0.15, 31.62], [0.05, 3.81, 29.61], [2.69, 2.01, 28.33], [0.13, 5.55, 39.04], [2.84, 3.74, 37.89], [0.13, 7.36, 35.92], [2.84, 5.55, 34.81], [0.13, 5.55, 32.68], [2.79, 3.77, 31.5], [0.2, 7.29, 29.6], [2.83, 5.55, 28.21], [0.13, 9.16, 39.04], [2.84, 7.35, 37.89], [0.13, 0.15, 35.92], [2.84, 9.16, 34.81], [0.15, 9.13, 32.66], [2.88, 7.32, 31.5], [0.13, 0.16, 29.75], [2.96, 9.1, 28.41]], "largest_force_eV_per_A": 0.067}, "run_times": ["structure search with the learned potential PET-MAD and D3 (108 atoms): 229 s on 16 vCPUs (AMD EPYC).", "r²SCAN+rVV10 potentials and edges of a bulk crystal in our DFT code (12 atoms): 6 s on 16 vCPUs (AMD EPYC).", "HSE06 band edges of a bulk crystal in our DFT code (12 atoms): 15 s on 16 vCPUs (Intel Xeon).", "r²SCAN+rVV10 relaxation of a slab in our DFT code, 3 runs (24 to 108 atoms): 99 to 595 s each on 16 vCPUs (Intel Xeon).", "r²SCAN+rVV10 single point of a slab in our DFT code, 3 runs (24 to 108 atoms): 76 to 337 s each on 16 vCPUs (Intel Xeon)."]}